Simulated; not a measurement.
{"property": "energy of slip along a plane", "host": "NiSi", "host_structure": "MnP-type", "slip": "slip by [0 1 0] on (0 0 1)", "series": ["The slip by [0 1 0] on (0 0 1) in MnP-type crystals", "Slip in MnP-type NiSi"], "definition": "It's the generalised stacking-fault energy: the excess over the perfect crystal, for each unit of area, as the crystal above a plane slips on that below. Its highest value is the unstable fault energy, and isn't a dislocation's Peierls barrier. On the straight path the atoms and the cell relax only along the normal. Its second half mirrors its first. On the free path they also relax sideways, at right angles to the vector. No atom relaxes along the vector, and the plane keeps its smallest cell, so a lower route may exist. This slip was chosen for its wide gap and short vector, and needn't be one that the crystal uses. Where the plane has unlike gaps between its layers of atoms, the curve is for one of them, which the structure shows.", "method": "r²SCAN, with plane waves and PAW, in a leaning periodic cell of 32 atoms with no vacuum, and one slip plane in its 22 Å. The learned potential PET-MAD mapped 143 shifts, up to 1.2 Å to either side of the straight path, in each of 3 gaps between atomic planes, and chose the gap. Its lowest route gave the free path's starts. The plane waves faded out smoothly about a cutoff of 480 eV, with Gaussian smearing of 0.2 eV, and energies are taken to zero width. It was relaxed on 10×7×1 k-points, and its energy is on 17×11×2 (generalised). The DFT code's search for lower electronic states ran on each final structure, on the coarser mesh, and included magnetic ones. PBEsol, RPBE and LDA repeated the highest points as single points on r²SCAN's structures, at 360, 360 and 360 eV. The structures were scaled by 0.998 for PBEsol, 1.016 for RPBE and 0.990 for LDA, which brings the pure host to that functional's own volume. There is no spin–orbit coupling, and no vibration or temperature. Neighbours are listed out to 2.76 Å, or to 1.22 times the nearest one's distance if that is more.", "known_errors": "The energy of slip hasn't been checked against measurements. Cells half as long again moved six curves' tops by 0.3% on average. A search on a wider grid, with about four times the points, found no lower unbroken path for any of 20 curves drawn at random.", "geometry_r2SCAN": {"vector_in_the_printed_cells_ang": [-3.345, 0.0, 0.0], "its_length_ang": 3.345, "gap_between_the_atomic_planes_ang": 0.929}, "straight_path": {"highest_energy_mJ_per_m2": {"r2SCAN": 2021, "PBEsol": 1967, "RPBE": 1704, "LDA": 2038}, "agreement": "The methods agree on the sign. They span 334, or 17% of their mean size.", "its_share_of_the_vector": 0.5, "steepest_slope_r2SCAN_GPa": 22.01, "curve_r2SCAN": {"share_of_the_vector": [0.083, 0.167, 0.25, 0.333, 0.417, 0.5], "energy_mJ_per_m2": [168, 632, 1231, 1715, 1952, 2021], "restoring_stress_GPa": [11.71, 20.29, 20.85, 12.91, 5.11, 0.0], "expansion_along_the_normal_ang": [0.02, 0.08, 0.18, 0.34, 0.47, 0.5], "shortest_distance_across_the_plane_ang": ["Si–Ni 2.29", "Si–Si 2.35", "Si–Si 2.28", "Si–Si 2.30", "Si–Si 2.35", "Si–Si 2.36"]}, "at_the_highest_point_r2SCAN": {"on_the_coarser_mesh_mJ_per_m2": 2015, "nearest_inequivalent_atoms": [{"element": "Ni", "height_ang": -4.12, "neighbours_ang": "2 Si at 2.287, 1 Si at 2.313, 1 Si at 2.337, 2 Si at 2.401, 2 Ni at 2.635, 2 Ni at 2.648", "bader_charge_e": -0.52}, {"element": "Si", "height_ang": -3.48, "neighbours_ang": "1 Ni at 2.199, 2 Ni at 2.311, 1 Ni at 2.364, 2 Ni at 2.401, 2 Si at 2.655", "bader_charge_e": 0.6}, {"element": "Si", "height_ang": -2.53, "neighbours_ang": "2 Ni at 2.290, 1 Ni at 2.313, 2 Ni at 2.362, 1 Ni at 2.398, 2 Si at 2.655", "bader_charge_e": 0.47}, {"element": "Ni", "height_ang": -2.07, "neighbours_ang": "1 Si at 2.199, 2 Si at 2.333, 2 Si at 2.362, 2 Ni at 2.648, 2 Ni at 2.671", "bader_charge_e": -0.46}, {"element": "Ni", "height_ang": -1.29, "neighbours_ang": "2 Si at 2.290, 1 Si at 2.364, 2 Si at 2.378, 1 Ni at 2.577, 2 Ni at 2.671", "bader_charge_e": -0.49}, {"element": "Si", "height_ang": -0.75, "neighbours_ang": "2 Ni at 2.333, 1 Si at 2.361, 2 Ni at 2.378", "bader_charge_e": 0.36}], "cell_ang": [[3.345, 0.0, 0.0], [0.0, 5.111, 0.0], [-1.673, 0.0, 22.782]], "atoms_ang": ["Si 2.509 0.914 0.259", "Ni 0.836 2.516 0.846", "Ni 0.836 5.071 1.525", "Si 2.509 3.469 2.115", "Si 0.836 1.641 3.046", "Ni 2.509 0.039 3.625", "Ni 2.509 2.595 4.310", "Si 0.836 4.197 4.901", "Si 2.509 0.914 5.833", "Ni 0.836 2.516 6.424", "Ni 0.836 5.071 7.068", "Si 2.509 3.469 7.701", "Si 0.836 1.641 8.657", "Ni 2.509 0.039 9.120", "Ni 2.509 2.595 9.897", "Si 0.836 4.197 10.438", "Si 0.836 0.914 11.932", "Ni -0.836 2.516 12.473", "Ni -0.836 5.071 13.250", "Si 0.836 3.469 13.713", "Si -0.836 1.641 14.669", "Ni 0.836 0.039 15.302", "Ni 0.836 2.595 15.946", "Si -0.836 4.197 16.536", "Si 0.836 0.914 17.469", "Ni -0.836 2.516 18.060", "Ni -0.836 5.071 18.745", "Si 0.836 3.469 19.324", "Si -0.836 1.641 20.255", "Ni 0.836 0.039 20.845", "Ni 0.836 2.595 21.524", "Si -0.836 4.197 22.111"]}}, "free_path": {"highest_energy_mJ_per_m2": {"r2SCAN": 1478, "PBEsol": 1412, "RPBE": 1274, "LDA": 1493}, "agreement": "The methods agree on the sign. They span 219, or 15% of their mean size.", "its_share_of_the_vector": 0.45, "curve_r2SCAN": {"share_of_the_vector": [0.083, 0.167, 0.25, 0.333, 0.417, 0.45, 0.5, 0.583, 0.667, 0.75, 0.833, 0.917], "energy_mJ_per_m2": [161, 546, 912, 1259, 1467, 1478, 1472, 1467, 1259, 912, 546, 161], "restoring_stress_GPa": [10.8, 14.44, 13.01, 11.18, 2.32, -0.61, 0.0, -2.29, -11.18, -13.01, -14.44, -10.8], "expansion_along_the_normal_ang": [0.03, 0.12, 0.2, 0.22, 0.2, 0.18, 0.16, 0.2, 0.22, 0.2, 0.12, 0.03], "move_to_the_side_ang": [-0.01, -0.04, -0.09, -0.21, -0.49, -0.6, -0.68, -0.49, -0.21, -0.09, -0.04, -0.01], "shortest_distance_across_the_plane_ang": ["Ni–Si 2.28", "Ni–Si 2.31", "Si–Ni 2.34", "Si–Ni 2.36", "Si–Ni 2.34", "Si–Ni 2.35", "Ni–Ni 2.41", "Si–Ni 2.34", "Si–Ni 2.36", "Si–Ni 2.34", "Ni–Si 2.31", "Ni–Si 2.28"]}, "at_the_highest_point_r2SCAN": {"on_the_coarser_mesh_mJ_per_m2": 1467, "nearest_inequivalent_atoms": [{"element": "Si", "height_ang": -2.4, "neighbours_ang": "1 Ni at 2.254, 2 Ni at 2.297, 1 Ni at 2.386, 2 Ni at 2.402, 2 Si at 2.685, 1 Si at 2.707", "bader_charge_e": 0.47}, {"element": "Ni", "height_ang": -1.74, "neighbours_ang": "1 Si at 2.255, 4 Si at 2.403, 1 Ni at 2.587, 1 Ni at 2.646", "bader_charge_e": -0.22}, {"element": "Ni", "height_ang": -1.17, "neighbours_ang": "2 Si at 2.297, 1 Si at 2.313, 1 Si at 2.347, 1 Ni at 2.416, 2 Si at 2.448, 1 Si at 2.575, 1 Ni at 2.587, 1 Ni at 2.646", "bader_charge_e": -0.63}, {"element": "Si", "height_ang": -0.31, "neighbours_ang": "1 Ni at 2.347, 2 Ni at 2.403, 2 Ni at 2.448, 1 Ni at 2.574, 1 Si at 2.601, 1 Si at 2.665, 1 Si at 2.708", "bader_charge_e": 0.32}, {"element": "Ni", "height_ang": 1.17, "neighbours_ang": "2 Si at 2.297, 1 Si at 2.313, 1 Si at 2.347, 1 Ni at 2.416, 2 Si at 2.450, 1 Si at 2.574, 1 Ni at 2.587, 1 Ni at 2.647", "bader_charge_e": -0.63}, {"element": "Ni", "height_ang": 1.74, "neighbours_ang": "1 Si at 2.255, 4 Si at 2.401, 1 Ni at 2.587, 1 Ni at 2.647", "bader_charge_e": -0.22}], "cell_ang": [[3.345, 0.0, 0.0], [0.0, 5.111, 0.0], [-1.505, 0.604, 22.456]], "atoms_ang": ["Si 2.509 0.898 0.398", "Ni 0.836 2.499 0.986", "Ni 0.836 5.055 1.664", "Si 2.509 3.453 2.253", "Si 0.836 1.622 3.185", "Ni 2.509 5.132 3.765", "Ni 2.509 2.578 4.449", "Si 0.836 4.177 5.040", "Si 2.509 0.899 5.965", "Ni 0.836 2.502 6.566", "Ni 0.836 5.049 7.219", "Si 2.509 3.472 7.858", "Si 0.836 1.579 8.766", "Ni 2.509 5.096 9.423", "Ni 2.509 2.571 9.987", "Si 0.836 4.133 10.855", "Si 1.004 1.545 11.468", "Ni -0.669 3.110 12.336", "Ni -0.669 0.586 12.901", "Si 1.004 4.103 13.557", "Si -0.669 2.209 14.466", "Ni 1.004 0.633 15.104", "Ni 1.004 3.180 15.758", "Si -0.669 4.782 16.358", "Si 1.004 1.504 17.283", "Ni -0.669 3.103 17.874", "Ni -0.669 0.550 18.558", "Si 1.004 4.059 19.138", "Si -0.669 2.228 20.070", "Ni 1.004 0.627 20.659", "Ni 1.004 3.182 21.338", "Si -0.669 4.784 21.925"]}}, "perfect_crystal_r2SCAN": {"space_group": "Pnma (62)", "unstrained_cell_to_which_the_indices_refer": {"a_ang": 5.111, "b_ang": 3.345, "c_ang": 5.57, "alpha": 90.0, "beta": 90.0, "gamma": 90.0}, "bulk_modulus_at_fixed_shape_and_sites_GPa": 191, "atoms": [{"element": "Si", "neighbours_ang": "1 Ni at 2.264, 2 Ni at 2.305, 1 Ni at 2.365, 2 Ni at 2.390, 2 Si at 2.646", "bader_charge_e": 0.52}, {"element": "Ni", "neighbours_ang": "1 Si at 2.264, 2 Si at 2.305, 1 Si at 2.365, 2 Si at 2.390, 2 Ni at 2.644, 2 Ni at 2.689", "bader_charge_e": -0.53}]}, "run_times": ["r²SCAN relaxation of the perfect crystal, in the DFT code (8 atoms): 127 s on 8 vCPUs (AMD EPYC).", "a search of paths of slip on the learned potential PET-MAD (16 atoms): 68 s on 16 vCPUs (AMD EPYC).", "r²SCAN single points of the perfect crystal, in the DFT code (32 atoms): 129 s on 8 vCPUs (AMD EPYC).", "r²SCAN relaxations and single points along a slip, in the DFT code, 19 runs (32 atoms): 126 to 332 s each on 16 vCPUs (AMD EPYC).", "PBEsol search for the perfect crystal's volume, in the DFT code (8 atoms): 15 s on 8 vCPUs (AMD EPYC).", "PBEsol single points on r²SCAN's structures, in the DFT code (32 atoms): 130 s on 16 vCPUs (AMD EPYC).", "RPBE search for the perfect crystal's volume, in the DFT code (8 atoms): 28 s on 8 vCPUs (AMD EPYC).", "RPBE single points on r²SCAN's structures, in the DFT code (32 atoms): 142 s on 16 vCPUs (AMD EPYC).", "LDA search for the perfect crystal's volume, in the DFT code (8 atoms): 21 s on 8 vCPUs (AMD EPYC).", "LDA single points on r²SCAN's structures, in the DFT code (32 atoms): 130 s on 16 vCPUs (AMD EPYC)."]}